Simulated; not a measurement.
{"property": "ideal tensile strength", "host": "NiSi", "host_structure": "MnP-type", "load": "tension along [0 0 1]", "series": ["Ideal strengths of MnP-type NiSi", "The ideal strength of MnP-type crystals in tension along [0 0 1]"], "definition": "The crystal is stretched along [0 0 1], which is z, with its atoms and the other five stresses relaxed. The x axis is along [1 0 0]. The ideal strength is the first peak of the true stress against the engineering strain, along a path that keeps the cell's periodicity and the symmetry that the load leaves. It is an upper bound for a crystal with no defects, and real ones usually fail far below it.", "method": "r²SCAN, PBEsol and RPBE each relaxed the crystal and followed its own path, in VASP 6.6.1 (a patched build), in a cell of 8 atoms with 1,000 k-points and Methfessel–Paxton smearing of 0.2 eV. All values are from plane waves to 600 eV and the PAW datasets Ni_sv_GW and Si. Stresses were corrected for the basis's Pulay stress. An optimiser of ours relaxed whatever the load's symmetry leaves free, until what was left should change the stress by about 1% or 0.02 GPa, though a point, even the peak, can be some 6% high where the crystal is about to give way. The highest point was then nudged, within that symmetry, and relaxed again more tightly. A fall of under 2% or 0.12 GPa isn't counted as a peak. The peak is the highest calculated point, so its strain can be off by half a step, and its stress can be about 2% low. The runs had no spin, and at the highest stress a start from parallel moments found no lower state. r²SCAN's path was tested near its highest stress, and further back if it was unstable there. The test took the phonons by finite displacements (Phonopy), at the 4 wavevectors of a supercell of 32 atoms with 108 k-points, and long waves in every direction from the elastic constants under that stress. It misses instabilities at other wavevectors, and any that has healed by that strain. Wavevectors are in the conventional cell's reciprocal vectors. There is no spin–orbit coupling, zero-point motion or temperature.", "known_errors": "On the cases calculated so far, the main method missed its check against published measurements, most of them taken from abstracts or at second hand: the limit in tension should be at least the strength of the best whiskers, nanowires and sheets, and was 2.4 times that at the median of 31 axes. But it was over 10% below in 5, mostly fcc metals along [1 1 0], whose measurements are themselves doubtful. Over all, the order was right in 84% of the pairs whose measurements differ by over 30%. In a sample of cases, a finer k-mesh with less smearing moved most peaks by under 1%, but several metals' by up to 7%. Where a curve pauses, the mesh can also decide whether that pause counts as the first peak, and so change the value severalfold. Single points in a second code, our DFT code, on the same structures gave most peak stresses within 2%, and all over 1 GPa within 6%. A metal's first slope is less certain than its peak. ", "doubts": ["Some of these results are doubtful; see the notes after them."], "peak_stress_GPa": {"r2SCAN": 14.9, "RPBE": 13.3}, "strain_at_the_peak_percent": {"r2SCAN": 14.0, "PBEsol": 5.0, "RPBE": 14.4}, "how_the_path_ends": {"r2SCAN and RPBE": "The stress passes through a smooth peak.", "PBEsol": "The stress drops by a few per cent between the peak and a strain of 5.6%, and then begins to rise again. It then rises again, to at least 10.9 GPa at a strain of 10.0%."}, "earlier_instability": "In r²SCAN no tested phonon or long wave is clearly unstable at a strain of 12.5%, where the stress is 96% of its highest.", "peak_stress_over_modulus_under_this_load_r2SCAN": 0.098, "unstrained_crystal": {"space_group": "Pnma (62)", "conventional_cell_to_which_the_indices_refer": {"r2SCAN": {"a_ang": 5.11, "b_ang": 3.347, "c_ang": 5.561}, "PBEsol": {"a_ang": 5.105, "b_ang": 3.361, "c_ang": 5.513}, "RPBE": {"a_ang": 5.215, "b_ang": 3.373, "c_ang": 5.667}}, "structure_r2SCAN": {"cell_ang": [[5.109, 0.0, 0.0], [0.0, 3.347, 0.0], [0.0, 0.0, 5.561]], "atoms_ang": ["Ni 0.040 0.837 1.050", "Ni 2.515 2.510 3.830", "Ni 5.069 2.510 4.511", "Ni 2.595 0.837 1.731", "Si 0.913 0.837 3.246", "Si 1.642 2.510 0.465", "Si 4.196 2.510 2.315", "Si 3.468 0.837 5.096"]}}, "path_r2SCAN": {"columns": ["strain_percent", "stress_GPa", "energy_meV_per_atom", "volume_change_percent", "strain_along_x_percent", "strain_along_y_percent", "the_Ni–Ni_bond_that_stretches_most_ang"], "rows": ["0.0 | -0.01 | 0.0 | 0.0 | 0.0 | 0.0 | 2.686", "1.0 | 1.38 | 0.5 | 0.4 | 0.2 | -0.8 | 2.702", "2.5 | 3.46 | 3.2 | 0.9 | 0.5 | -2.0 | 2.725", "5.0 | 6.85 | 12.8 | 1.8 | 0.8 | -3.8 | 2.768", "7.5 | 9.0 | 26.5 | 2.0 | 2.1 | -7.0 | 2.792", "10.0 | 11.8 | 44.6 | 2.6 | 2.3 | -8.9 | 2.844", "12.5 | 14.4 | 67.1 | 3.3 | 1.7 | -9.7 | 2.921", "14.0 | 14.9 | 82.0 | 3.6 | 1.2 | -10.1 | 2.983", "15.0 | 14.9 | 92.3 | 3.9 | 0.6 | -10.1 | 3.039", "15.3 | 14.6 | 95.3 | 4.0 | 0.3 | -10.1 | 3.065", "15.6 | 14.6 | 98.3 | 4.0 | 0.1 | -10.1 | 3.078", "16.2 | 13.4 | 104.3 | 4.2 | -0.8 | -9.6 | 3.148", "17.5 | 0.27 | 106.5 | 4.0 | -6.7 | -5.1 | 3.63"]}, "tests_of_stability_r2SCAN": {"columns": ["strain_percent", "lowest_phonon", "stiffness_of_the_softest_long_wave_GPa"], "rows": ["12.5 | 0.86 THz at q = (0, 0.5, 0) | 17.3"]}, "path_RPBE_strain_percent_and_stress_GPa": "0.0 -0.02; 1.0 1.22; 2.5 3.09; 5.0 4.68; 7.5 7.47; 10.0 10.4; 12.5 12.5; 14.4 13.3; 15.0 13.3; 15.6 13.1; 16.2 12.8; 17.5 10.3", "at_the_highest_stress_r2SCAN": {"space_group": "Pnma (62)", "stresses_xx_yy_zz_yz_xz_xy_GPa_tension_positive": [0.0, -0.02, 14.9, 0.0, 0.0, 0.0], "bonds_in_the_cell_with_their_lengths_unstrained_and_here_ang": ["4 Ni–Ni: 2.69 to 2.98", "4 Ni–Si: 2.36 to 2.46", "4 Ni–Si: 2.26 to 2.33", "8 Ni–Si: 2.30 to 2.34", "4 Ni–Ni: 2.64 to 2.65", "8 Ni–Si: 2.39 to 2.37", "4 Si–Si: 2.65 to 2.59"], "structure": {"cell_ang": [[5.168, 0.0, 0.0], [0.0, 3.008, 0.0], [0.0, 0.0, 6.339]], "atoms_ang": ["Ni 0.015 0.752 1.288", "Ni 2.569 2.256 4.458", "Ni 5.154 2.256 5.051", "Ni 2.599 0.752 1.881", "Si 0.983 0.752 3.555", "Si 1.601 2.256 0.385", "Si 4.185 2.256 2.784", "Si 3.567 0.752 5.954"]}}, "notes_on_the_results": {"doubts": ["The functionals peak at very different strains, so they may not fail in the same way."]}, "run_times": ["r²SCAN relaxation of the crystal, in VASP (8 atoms): 1,353 s on 32 vCPUs (AMD EPYC).", "r²SCAN relaxations along the path, in VASP, 5 runs (8 atoms): 443 to 1,927 s each on 32 vCPUs (AMD EPYC).", "r²SCAN single point at the peak, and a trial of moments, in VASP (8 atoms): 488 s on 32 vCPUs (AMD EPYC).", "r²SCAN phonons and stiffness of the unstrained crystal, in VASP (32 atoms): 7,366 s on 32 vCPUs (AMD EPYC).", "r²SCAN phonons and stiffness of the strained crystal, in VASP (32 atoms): 11,666 s on 32 vCPUs (AMD EPYC).", "PBEsol relaxation of the crystal, in VASP (8 atoms): 310 s on 32 vCPUs (AMD EPYC).", "PBEsol relaxations along the path, in VASP, 2 runs (8 atoms): 691 to 1,218 s each on 32 vCPUs (AMD EPYC).", "RPBE relaxation of the crystal, in VASP (8 atoms): 502 s on 32 vCPUs (AMD EPYC).", "RPBE relaxations along the path, in VASP, 2 runs (8 atoms): 867 to 1,442 s each on 32 vCPUs (AMD EPYC)."]}